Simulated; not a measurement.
{"property": "local vibrational modes of a defect", "host": "bixbyite In₂O₃", "formula": "In2O3", "defect": "N on a site of O", "symbol": "N_O", "charge": "-1", "space_group_of_the_host": "Ia-3", "series": ["Local modes of an atom on a site of O in bixbyite In₂O₃", "Local modes of N_O in bixbyite In₂O₃, by charge", "Local modes of N_O(-1) across hosts"], "method": "Every value is calculated by DFT, and not measured, in the plane-wave PAW program VASP 6.6.1, and is in the meta-GGA r²SCAN unless it's under another method's name. The cell has 80 sites, on the lattice of r²SCAN in our DFT code, with one mean-value k-point, a cutoff of 500 eV and the PAW files In_d, N_GW_new and O_GW_new. Its charge has a uniform background, and its forces no correction for that. Each run began with a rough one in PBEsol, from neutral atoms, whose mismatch in charge can set off a BRMIX warning there. The form and spin that it starts from were the lowest at this charge in HSE06, in a search of many sites, shapes and spins in our DFT code, on an earlier build, in which this charge is stable for some Fermi levels. That leaves out states whose carrier spreads into the host's bands. Such a search misses a lower form in about 4% of cases. r²SCAN relaxed that start, and moved the light atom (N#1) by ±0.02 Å along three axes. The other force constants began as the perfect supercell's in r²SCAN, with guessed springs for new bonds. Those that a local mode needs were then calculated, by further moves along it, until at least 95% of it lay along calculated moves. That analysis is by our own code. To compare methods, the screened hybrid HSE06 and the GGAs PBEsol and RPBE were each set to relax the defect in that cell, and to move it there along the highest of those modes, up to three (only the highest of a degenerate set), allowing for a small change in their shape. All keep that one lattice. Each method's own would change its values. There is no dispersion term, spin–orbit coupling, temperature or zero-point expansion of the lattice.", "lab_check": "For modes of heavier atoms, r²SCAN passed a check against 45 measured lines in semiconductors, with none in an oxide. It found no mode for one. Its harmonic values of the rest were 2.0% off on average and 9% at worst, and its changes between defects in one host were 8% off, with the right sign in 269 of the 270 that were over 3%. HSE06 was about 2% off, and PBEsol and RPBE 3 to 4% too low. Over both H and heavier atoms, 45 isotope shifts were 4.6% off. Most of the measured lines were read in abstracts, reviews and tables, and no mode in a gap of the host's bands was among them.", "known_error": "In 95 defects in oxides, nitrides and other crystals with wide gaps, a cell of about twice this size changed local modes by 0.5% on average and 2.6% at most, but for one that relaxed otherwise. A 2×2×2 k-mesh changed those of about 120 defects by 0.2% on average and 3% at most. Harder PAW files at 950 eV changed 115 defects' modes by 0.5% on average and 7% at most. Moving every atom changed three defects' by at most 0.2%. A mode near a band's edge can count as local in one cell and not in another, and one can be missed if it's weakly localised, above all in a gap, or if it lies mostly on a displaced neighbour. Under 1,000 cm⁻¹ HSE06's values, which come from its forces, are now and then rough. ", "definitions": "A local mode here lies outside the perfect crystal's phonon bands (over 1% above their top, or in a gap and 2.5% clear of them), and has at least 30% of its kinetic energy on the light atoms and their neighbours. The defect's other atoms may have modes of their own, which are given apart, and only where they were calculated and lie over 2% above the bands. The point group is that of the atoms within about 3 Å of the defect, to 0.05 Å. Modes that it makes degenerate are given as one, at their mean, since the cell's shape and its k-points can split them, and can lower the point group too. Wavenumbers are harmonic unless they're called anharmonic, and are for each element's commonest isotope. Whether a mode shows in infrared absorption or Raman scattering isn't calculated. A light atom's force constants and own wavenumbers are with every other atom held, along its three principal axes, and aren't lines of a spectrum. Its quartiles are those of the wavenumbers among which its kinetic energy along that axis is shared once all atoms move. Inside the host's bands these are rough, since they rest mostly on the perfect crystal's force constants, and are no sharp lines. A small v is a vacancy.", "notes": ["The perfect host's force constants were calculated with the PAW file In_d_GW in place of In_d."], "structure_in_r²SCAN": {"shape": "One N lies on a 4-fold site of O, with 4 In at 2.10 to 2.16 Å.", "point_group": "C1", "atoms_Å": {"N#1": "0.000 0.000 0.000", "In#2": "-0.967 -1.104 -1.496", "In#3": "-0.983 1.365 1.314", "In#4": "1.509 -0.768 1.312", "In#5": "1.185 1.379 -1.168"}, "largest_force_left_eV/Å": 0.004}, "electrons_in_r²SCAN": {"net_spin_μB": 0, "least_gap_within_one_spin_at_the_k_point_eV": 1.81, "energies_of_other_net_spins_above_it_unrelaxed_eV": {"2 μB": 1.97}}, "top_of_the_host's_phonon_bands_in_r²SCAN": "628 cm⁻¹, from the force constants of a perfect cell of 160 sites. Those lack the long-range field of the longest longitudinal optical waves, which may lie higher, or in a gap. Without that field a gap among the optical bands can also close, and a mode in it then isn't listed.", "local_modes": [{"r²SCAN_wavenumber_cm⁻¹": 702, "degeneracy": 1, "lies": "12% above the host's phonon bands", "motion": "It mainly stretches In#2–N#1.", "shares_of_its_kinetic_energy": {"N#1": 0.85, "In#2": 0.02}, "moves_for_a_longest_of_1": {"N#1": "0.36 0.46 0.81", "In#2": "-0.02 -0.03 -0.04"}, "changes_of_bonds_with_those_moves": {"N#1–In#2": 1.04, "N#1–In#3": -0.66, "N#1–In#4": -0.61}, "direction_of_N#1's_move": "20° from a ⟨111⟩ direction", "isotopes_in_r²SCAN": [{"change": "¹⁵N in place of ¹⁴N at N#1", "wavenumber_cm⁻¹": 682, "shift_cm⁻¹": -19.8}], "by_method_cm⁻¹": {"r²SCAN": 702, "HSE06": 701, "PBEsol": 678, "RPBE": 699}, "methods'_range_as_%_of_their_mean": 3.4}], "light_atoms_in_r²SCAN": [{"atom": "N#1", "neighbours_Å": {"In#2": 2.095, "In#3": 2.134, "In#4": 2.142, "In#5": 2.161}, "principal_axes": [{"axis": "-0.36 -0.44 -0.82", "force_constant_eV/Å²": 23.0, "own_wavenumber_cm⁻¹": 668, "quartiles_cm⁻¹": [700, 700, 700]}, {"axis": "-0.89 0.42 0.17", "force_constant_eV/Å²": 14.3, "own_wavenumber_cm⁻¹": 527, "quartiles_cm⁻¹": [490, 560, 590]}, {"axis": "-0.26 -0.79 0.55", "force_constant_eV/Å²": 13.3, "own_wavenumber_cm⁻¹": 507, "quartiles_cm⁻¹": [470, 520, 560]}]}], "bonds_by_method_Å": {"mean from N#1 to In#2, In#3, In#4 and In#5": {"r²SCAN": 2.133, "HSE06": 2.13, "PBEsol": 2.132, "RPBE": 2.132}}, "host_crystal": {"primitive_cell_Å": ["5.0785 5.0785 5.0785", "5.0785 -5.0785 -5.0785", "-5.0785 5.0785 -5.0785"], "supercell_matrices": {"80 sites": [[1, 0, 1], [0, 1, 1], [-1, -1, 0]]}}, "run_times": ["r²SCAN relaxation, force constants and local modes, in VASP, in the small cell (80 atoms): 1,494 s on 16 vCPUs (AMD EPYC).", "HSE06 relaxation and displacements, in VASP, in the small cell (80 atoms): 1,423 s on 32 vCPUs (AMD EPYC).", "PBEsol relaxation and displacements, in VASP, in the small cell (80 atoms): 305 s on 16 vCPUs (Intel Xeon).", "RPBE relaxation and displacements, in VASP, in the small cell (80 atoms): 649 s on 16 vCPUs (AMD EPYC).", "r²SCAN single point at another spin, in VASP, in the small cell (80 atoms): 255 s on 16 vCPUs (AMD EPYC)."]}